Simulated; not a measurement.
{"series": "Paramagnetic pairs with La on a site of Zr in Hf₀.₅Zr₀.₅O₂ in hafnia's polar orthorhombic form, with Hf and Zr in alternate (001) planes, at the charge -2", "what_changes": "its partner (a small v is a vacancy)", "about": "These values are gathered from the members' own records, and the series may have further members that aren't given here. A pair of members is compared in the methods that have both. The methods disagree on it if two put it in opposite orders, each by more than any stated margin, and it's otherwise too close to tell if one is within that margin. Signs are counted likewise. A percentage is null where the mean size is within the margin. Agreement between methods doesn't show that they're right.", "quantities": [{"quantity": "the principal hyperfine coupling of ¹⁷⁷Hf, for the shell and along the axis where it's largest in HSE06, in MHz", "methods_and_checks": ["These are calculated by DFT in VASP, in HSE06, a dielectric-dependent PBE0, r²SCAN and PBEsol, all at HSE06's static structure, with no spin–orbit coupling. Even in the hybrids, a small isotropic part can be off by tens of per cent or more for that reason, as each record's tests on radicals show. Each cell has one k-point. For the same spin density a coupling goes as 1/S. Against measured couplings, HSE06's median error in size was 7% for nuclei other than transition-metal guests' own, which passed our check, and 39% for those, which missed it: d³ and d⁵ ions were too small, and the d⁷ and d⁸ ions of Co, Ni and Cu too large."], "members": [{"member": "Ti_Hf, S = 1/2", "note": "a small coupling of Zr is rough; the PAW file's error in its metal's a is large", "HSE06": 6.26, "DD-PBE0": 6.55, "r²SCAN": 6.86}, {"member": "W_Hf, S = 3/2", "note": "a small coupling of Zr is rough; the PAW file's error in its metal's a is large", "HSE06": 4.25, "DD-PBE0": 4.38, "r²SCAN": 3.96, "PBEsol": 5.27}], "agreement": {"margin": 1.0, "all methods": {"on_each_member's_sign": {"agree": 2, "disagree": 0}, "on_each_pair's_order": {"agree": 1, "disagree": 0}}, "DD-PBE0 against HSE06": {"on_each_member's_sign": {"agree": 2, "disagree": 0}, "on_each_pair's_order": {"agree": 1, "disagree": 0}, "mean_difference": 0.21, "mean_absolute_difference_as_percent_of_the_mean_size": 4.0, "mean_absolute_difference_in_changes_between_members_as_percent_of_their_mean_size": 8.0}, "r²SCAN against HSE06": {"on_each_member's_sign": {"agree": 2, "disagree": 0}, "on_each_pair's_order": {"agree": 1, "disagree": 0}, "mean_difference": 0.155, "mean_absolute_difference_as_percent_of_the_mean_size": 8.5, "mean_absolute_difference_in_changes_between_members_as_percent_of_their_mean_size": 44.3}}}, {"quantity": "the principal hyperfine coupling of ¹⁷O, for the shell and along the axis where it's largest in HSE06, in MHz", "methods_and_checks": ["These are calculated by DFT in VASP, in HSE06, a dielectric-dependent PBE0, r²SCAN and PBEsol, all at HSE06's static structure, with no spin–orbit coupling. Even in the hybrids, a small isotropic part can be off by tens of per cent or more for that reason, as each record's tests on radicals show. Each cell has one k-point. For the same spin density a coupling goes as 1/S. Against measured couplings, HSE06's median error in size was 7% for nuclei other than transition-metal guests' own, which passed our check, and 39% for those, which missed it: d³ and d⁵ ions were too small, and the d⁷ and d⁸ ions of Co, Ni and Cu too large."], "members": [{"member": "Ti_Hf, S = 1/2", "note": "a small coupling of Zr is rough; the PAW file's error in its metal's a is large", "HSE06": 6.9, "DD-PBE0": 6.69, "r²SCAN": 7.48}, {"member": "W_Hf, S = 3/2", "note": "a small coupling of Zr is rough; the PAW file's error in its metal's a is large", "HSE06": -11.9, "DD-PBE0": -12.0, "r²SCAN": -12.7, "PBEsol": -11.6}], "agreement": {"margin": 1.0, "all methods": {"on_each_member's_sign": {"agree": 2, "disagree": 0}, "on_each_pair's_order": {"agree": 1, "disagree": 0}}, "DD-PBE0 against HSE06": {"on_each_member's_sign": {"agree": 2, "disagree": 0}, "on_each_pair's_order": {"agree": 1, "disagree": 0}, "mean_difference": -0.155, "mean_absolute_difference_as_percent_of_the_mean_size": 1.6, "mean_absolute_difference_in_changes_between_members_as_percent_of_their_mean_size": 0.6}, "r²SCAN against HSE06": {"on_each_member's_sign": {"agree": 2, "disagree": 0}, "on_each_pair's_order": {"agree": 1, "disagree": 0}, "mean_difference": -0.11, "mean_absolute_difference_as_percent_of_the_mean_size": 7.3, "mean_absolute_difference_in_changes_between_members_as_percent_of_their_mean_size": 7.3}}}, {"quantity": "the principal hyperfine coupling of ⁹¹Zr, for the shell and along the axis where it's largest in HSE06, in MHz", "methods_and_checks": ["These are calculated by DFT in VASP, in HSE06, a dielectric-dependent PBE0, r²SCAN and PBEsol, all at HSE06's static structure, with no spin–orbit coupling. Even in the hybrids, a small isotropic part can be off by tens of per cent or more for that reason, as each record's tests on radicals show. Each cell has one k-point. For the same spin density a coupling goes as 1/S. Against measured couplings, HSE06's median error in size was 7% for nuclei other than transition-metal guests' own, which passed our check, and 39% for those, which missed it: d³ and d⁵ ions were too small, and the d⁷ and d⁸ ions of Co, Ni and Cu too large."], "members": [{"member": "Ti_Hf, S = 1/2", "note": "a small coupling of Zr is rough; the PAW file's error in its metal's a is large", "HSE06": -3.2, "DD-PBE0": -3.24, "r²SCAN": -2.43}, {"member": "W_Hf, S = 3/2", "note": "a small coupling of Zr is rough; the PAW file's error in its metal's a is large", "HSE06": -5.67, "DD-PBE0": -5.84, "r²SCAN": -5.09, "PBEsol": -6.37}], "agreement": {"margin": 1.0, "all methods": {"on_each_member's_sign": {"agree": 2, "disagree": 0}, "on_each_pair's_order": {"agree": 1, "disagree": 0}}, "DD-PBE0 against HSE06": {"on_each_member's_sign": {"agree": 2, "disagree": 0}, "on_each_pair's_order": {"agree": 1, "disagree": 0}, "mean_difference": -0.105, "mean_absolute_difference_as_percent_of_the_mean_size": 2.4, "mean_absolute_difference_in_changes_between_members_as_percent_of_their_mean_size": 5.3}, "r²SCAN against HSE06": {"on_each_member's_sign": {"agree": 2, "disagree": 0}, "on_each_pair's_order": {"agree": 1, "disagree": 0}, "mean_difference": 0.675, "mean_absolute_difference_as_percent_of_the_mean_size": 15.2, "mean_absolute_difference_in_changes_between_members_as_percent_of_their_mean_size": 7.7}}}]}